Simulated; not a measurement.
{"property": "how strain changes a point defect's energies", "host": "β-Ga2O3", "formula": "Ga2O3", "defect": "C on a site of O paired with N on a site of O", "symbol": "C_O–N_O", "method": "Plane-wave PAW DFT, in a supercell of 170 sites with one k-point away from Γ, Gaussian smearing of 0.01 eV and no symmetry, at 0 K and without vibrations, dispersion or spin–orbit coupling. Each charge starts from its own lowest site, structure and spin, which a search of many sites, rebonded shapes and random moves had found in r²SCAN and HSE06, without strain and with an older build. HSE06 relaxed the atoms to 0.005 eV/Å without strain, and to 0.01 at each strain of the series. DD-r²SCAN and r²SCAN each moved the atoms again, without strain. Each method has its own lattice and elastic constants, and its cutoff's middle is 510 eV in HSE06, 570 eV in DD-r²SCAN and 570 eV in r²SCAN. DD-r²SCAN is a dielectric-dependent global hybrid on r²SCAN, whose 26.5% of exact exchange is the inverse of r²SCAN's optical permittivity. G₀W₀ gives only the slope of the host's gap, on r²SCAN's orbitals and lattice and among 4×2×2 k-points, and warned that its gap or screening isn't converged. Each relaxed cell was searched for lower electronic states. A strained one starts from the unstrained structure and magnetic order, so another form may come lower under strain. Dipoles come from the stress less the perfect supercell's, averaged over the defect's own symmetry. Charged formation energies have Kumagai and Oba's correction, with r²SCAN's static permittivity and its slope in the strain. Their dipoles take the band edge's own slope, in place of the program's estimated offset.", "known_error": "Against measurements, and as a share of their mean size, HSE06 missed the volumes of 12 dopants in Si, Ge, GaAs and diamond by 20% on average, the pressure shifts of 16 levels in Si, Ge, GaAs and InP by 19%, and the traceless dipoles of 6 defects in Si and diamond by 26%, with every clear sign right. Most of those levels' shifts are largely the band's own. No other host was checked, and so no oxide or nitride.", "definitions": "Strain and stress are positive in tension. The conventional cell's a lies along x and its b in the plane of x and y, and tensors are listed as xx, yy, zz, yz, xz and xy. The elastic dipole is minus the formation energy's slope in the strain, with the atoms' chemical potentials fixed. The relaxation volume is that energy's slope in the pressure, where 1 Å³ is 6.24 meV/GPa. It's the crystal's change of volume at a fixed number of sites. An atom's listed neighbours are only its nearest, and may leave out bonds that are over about a tenth longer. A charged defect's values depend on where its electrons go, and have the Fermi level tied to the valence band's top unless they name the conduction band. Where a strain splits either edge, dipoles and slopes take its mean, while the series takes the highest valence state and the lowest conduction one. Under biaxial strain the crystal is a film on the named plane with a free face, and under uniaxial stress a bar along the named direction with free sides, both by linear elasticity. The values hold only for the printed form and its copies under the host's symmetry. Any form on an unlike site or along an unlike bond wasn't strained, though it can lie close in energy and have slopes of the other sign.", "notes": ["By the search it can also take the charge +4, at which it wasn't strained."], "host_crystal": {"space_group": "C2/m", "a_b_c_Å": {"HSE06": [12.279, 3.042, 5.808], "DD-r²SCAN": [12.163, 3.017, 5.77], "r²SCAN": [12.256, 3.04, 5.809]}, "β_in_HSE06_degrees": 103.8, "volume_per_atom_Å3": {"HSE06": 10.53, "DD-r²SCAN": 10.28, "r²SCAN": 10.51}, "bulk_modulus_GPa": {"HSE06": 181, "DD-r²SCAN": 197, "r²SCAN": 181}, "elastic_constants_in_HSE06_GPa": {"C11": 246, "C12": 127, "C13": 135, "C15": -19, "C22": 357, "C23": 81, "C25": 14, "C33": 358, "C35": 8, "C44": 52, "C46": 18, "C55": 76, "C66": 99}, "band_gap_eV": {"HSE06": 4.19, "DD-r²SCAN": 5.74, "r²SCAN": 3.02}, "gap_under_pressure_meV_per_GPa": {"HSE06": 46.3, "DD-r²SCAN": 44.7, "r²SCAN": 45.0, "G₀W₀": 53.8}, "dipole_to_add_per_unit_charge_for_the_conduction_band_in_HSE06_eV": [8.4, 7.8, 9.0, 0.0, -0.6, 0.0]}, "states": [{"charge": 3, "net_spin_μB": 0, "structure_in_HSE06": {"point_group_within_0.1_Å": "1", "in_words": "One C lies between the sites, with 1 N at 1.28 Å, 1 O at 1.36 Å and 1 Ga at 2.05 Å. One N has 1 C at 1.28 Å and 2 Ga at 1.96 to 2.05 Å, and lies 0.43 Å from a site of O, which in the perfect crystal has 3 neighbours at a mean 1.91 Å. A site of O, which in the perfect crystal has 3 neighbours at a mean 1.91 Å, is empty, with 1 Ga at 2.02 Å and 2 Ga at 2.24 Å from its middle. The host's other largest moves are O by 0.81 Å, Ga by 0.37 Å, Ga by 0.31 Å and Ga by 0.30 Å.", "nearest_atoms_Å": ["C 0.15 0.42 0.24", "N -1.12 0.43 0.41", "O 0.75 1.47 -0.37", "Ga -1.95 0.68 -1.35", "Ga 1.42 -0.76 1.33", "Ga -1.77 -0.93 1.80", "Ga 1.48 0.75 -2.15", "Ga 1.41 -2.58 -2.02", "Ga 1.39 3.92 -2.02"]}, "Bader_charges_and_volumes_in_HSE06": "C +0.99 e and 7.7 Å³; N -1.53 e and 12.5 Å³; the perfect host's Ga +2.01 e and 7.7 Å³; the perfect host's O -1.34 e and 12.4 Å³", "elastic_dipole_eV": {"HSE06": [3.5, 15.2, 20.3, -0.9, 2.5, 1.7], "DD-r²SCAN": [3.7, 15.9, 20.1, -1.1, 3.2, 1.7], "r²SCAN": [2.7, 14.1, 18.9, -1.0, 2.3, 1.5]}, "relaxation_volume_Å3": {"HSE06": 10.2, "DD-r²SCAN": 9.5, "r²SCAN": 9.2}, "relaxation_volume_with_the_Fermi_level_at_the_conduction_band_Å3": {"HSE06": 32.5, "DD-r²SCAN": 31.0, "r²SCAN": 30.8}, "slopes_of_the_formation_energy": {"meV_per_%_of_biaxial_strain": {"(0 0 1)": {"HSE06": -67, "DD-r²SCAN": -74, "r²SCAN": -52}}, "meV_per_%_of_strain_under_uniaxial_stress": {"[1 0 0]": {"HSE06": 66, "DD-r²SCAN": 63, "r²SCAN": 68}}}}, {"charge": 1, "net_spin_μB": 0, "structure_in_HSE06": {"point_group_within_0.1_Å": "1", "in_words": "One C lies between the sites, with 1 N at 1.29 Å and 2 Ga at 1.96 to 2.06 Å. One N lies between the sites, with 1 C at 1.29 Å, 1 Ga at 1.92 Å and 1 Ga at 2.08 Å. A site of O, which in the perfect crystal has 3 neighbours at a mean 1.91 Å, is empty, with 2 Ga at 1.98 to 1.99 Å and 1 Ga at 2.20 Å from its middle. A site of O, which in the perfect crystal has 3 neighbours at a mean 1.91 Å, is empty, with 2 Ga at 2.00 to 2.02 Å and 1 Ga at 2.20 Å from its middle.", "nearest_atoms_Å": ["C -0.57 0.14 0.17", "N 0.64 -0.16 -0.16", "Ga 1.71 -0.70 1.34", "Ga -1.69 0.75 -1.32", "Ga -1.47 -0.82 1.76", "Ga 1.47 0.86 -1.77", "Ga -1.60 2.44 1.99", "Ga 1.60 -2.43 -1.99"]}, "Bader_charges_and_volumes_in_HSE06": "C -0.02 e and 10.8 Å³; N -1.47 e and 13.1 Å³", "elastic_dipole_eV": {"HSE06": [0.8, 11.4, 12.1, 1.9, 4.3, 3.1], "DD-r²SCAN": [1.1, 12.0, 12.4, 1.4, 4.9, 3.2], "r²SCAN": [0.9, 11.0, 11.6, 1.4, 4.3, 3.0]}, "relaxation_volume_Å3": {"HSE06": 6.3, "DD-r²SCAN": 6.0, "r²SCAN": 6.1}, "relaxation_volume_with_the_Fermi_level_at_the_conduction_band_Å3": {"HSE06": 13.7, "DD-r²SCAN": 13.2, "r²SCAN": 13.3}, "slopes_of_the_formation_energy": {"meV_per_%_of_biaxial_strain": {"(0 0 1)": {"HSE06": -55, "DD-r²SCAN": -60, "r²SCAN": -54}}, "meV_per_%_of_strain_under_uniaxial_stress": {"[1 0 0]": {"HSE06": 50, "DD-r²SCAN": 47, "r²SCAN": 45}}}}, {"charge": -1, "net_spin_μB": 0, "structure_in_HSE06": {"point_group_within_0.1_Å": "m", "in_words": "One C has 1 N at 1.55 Å and 3 Ga at 1.94 to 1.98 Å, and lies 0.65 Å from a site of O, which in the perfect crystal has 3 neighbours at a mean 1.87 Å. One N has 1 C at 1.55 Å and 3 Ga at 1.92 to 2.01 Å, and lies 0.60 Å from a site of O, which in the perfect crystal has 3 neighbours at a mean 1.87 Å.", "nearest_atoms_Å": ["C -0.20 0.00 0.76", "N 0.19 0.00 -0.75", "Ga -0.65 1.52 -1.54", "Ga -0.66 -1.52 -1.55", "Ga 0.67 1.50 1.62", "Ga 0.67 -1.50 1.62", "Ga -2.15 0.00 1.08", "Ga 2.19 0.00 -0.94"]}, "Bader_charges_and_volumes_in_HSE06": "C -0.91 e and 11.1 Å³; N -1.41 e and 11.5 Å³", "elastic_dipole_eV": {"HSE06": [9.7, 12.4, -4.4, 0.0, 0.5, 0.0], "DD-r²SCAN": [10.9, 13.3, -4.4, 0.0, 0.7, 0.0], "r²SCAN": [10.3, 12.5, -4.5, 0.0, 0.8, 0.0]}, "relaxation_volume_Å3": {"HSE06": 5.9, "DD-r²SCAN": 6.1, "r²SCAN": 6.2}, "relaxation_volume_with_the_Fermi_level_at_the_conduction_band_Å3": {"HSE06": -1.5, "DD-r²SCAN": -1.1, "r²SCAN": -1.0}, "slopes_of_the_formation_energy": {"meV_per_%_of_biaxial_strain": {"(0 0 1)": {"HSE06": -249, "DD-r²SCAN": -270, "r²SCAN": -258}}, "meV_per_%_of_strain_under_uniaxial_stress": {"[1 0 0]": {"HSE06": -76, "DD-r²SCAN": -87, "r²SCAN": -84}}}}], "levels": [{"transition": "(+3/+1)", "above_the_valence_band_eV": {"HSE06": 2.42, "DD-r²SCAN": 3.07, "r²SCAN": 1.46}, "growth_of_its_distance_from_the_valence_band_meV_per_GPa": {"HSE06": -12, "DD-r²SCAN": -11, "r²SCAN": -10}, "growth_of_its_distance_from_the_conduction_band_meV_per_GPa": {"HSE06": 59, "DD-r²SCAN": 56, "r²SCAN": 55}}, {"transition": "(+1/-1)", "notes": ["These charges' lowest forms are different centres, on unlike sites, along unlike axes or with their parts exchanged. So this level and its shifts hold only if the defect can move from one to the other."], "above_the_valence_band_eV": {"HSE06": 2.7, "DD-r²SCAN": 3.41, "r²SCAN": 1.84}, "growth_of_its_distance_from_the_valence_band_meV_per_GPa": {"HSE06": -1, "DD-r²SCAN": 0, "r²SCAN": 0}, "growth_of_its_distance_from_the_conduction_band_meV_per_GPa": {"HSE06": 47, "DD-r²SCAN": 45, "r²SCAN": 45}}], "agreement_of_the_methods": "Each of the defect's volumes and slopes has 3 methods. Of the 15 that aren't close to zero, they agree on every sign, and their range is a median 8% of the largest size. They agree on the order of the charges' volumes.", "series_in_HSE06": {"hydrostatic_pressure": {"volume_change_%": [-1.5, 0.0, 1.5], "pressure_GPa": [2.8, 0.0, -2.63], "band_gap_eV": [4.316, 4.19, 4.065], "charge_+3": {"change_in_formation_energy_meV": [176, 0, -186], "the_same_at_the_conduction_band_meV": [553, 0, -561], "mean_distance_from_C_to_its_1_nearest_N_Å": [1.282, 1.281, 1.281], "mean_distance_from_N_to_its_1_nearest_C_Å": [1.282, 1.281, 1.281]}, "charge_+1": {"change_in_formation_energy_meV": [105, 0, -108], "the_same_at_the_conduction_band_meV": [231, 0, -233], "mean_distance_from_C_to_its_1_nearest_N_Å": [1.295, 1.295, 1.294], "mean_distance_from_N_to_its_1_nearest_C_Å": [1.295, 1.295, 1.294]}, "charge_-1": {"change_in_formation_energy_meV": [102, 0, -99], "mean_distance_from_C_to_its_1_nearest_N_Å": [1.547, 1.55, 1.553], "mean_distance_from_N_to_its_1_nearest_C_Å": [1.547, 1.55, 1.553]}, "(+3/+1)_above_the_valence_band_eV": [2.389, 2.425, 2.463], "(+1/-1)_between_different_centres_above_the_valence_band_eV": [2.697, 2.698, 2.703]}, "biaxial_strain_on_(0 0 1)": {"strain_%": [-2.0, -1.0, 0.0, 1.0, 2.0], "stress_GPa": [-7.17, -3.62, 0.0, 3.62, 7.17], "volume_change_per_unit_strain": 1.39, "band_gap_eV": [4.386, 4.293, 4.19, 4.038, 3.861], "rise_of_the_valence_top_beyond_its_mean_slope_meV": [-2, -1, 0, 41, 98], "charge_+3": {"change_in_formation_energy_meV": [130, 66, 0, 48, 133], "the_same_at_the_conduction_band_meV": [718, 374, 0, -409, -855], "mean_distance_from_C_to_its_1_nearest_N_Å": [1.282, 1.282, 1.281, 1.28, 1.279], "mean_distance_from_N_to_its_1_nearest_C_Å": [1.282, 1.282, 1.281, 1.28, 1.279]}, "charge_+1": {"change_in_formation_energy_meV": [112, 54, 0, -15, -21], "the_same_at_the_conduction_band_meV": [308, 157, 0, -168, -350], "mean_distance_from_C_to_its_1_nearest_N_Å": [1.296, 1.295, 1.295, 1.294, 1.293], "mean_distance_from_N_to_its_1_nearest_C_Å": [1.296, 1.295, 1.295, 1.294, 1.293]}, "charge_-1": {"change_in_formation_energy_meV": [540, 259, 0, -285, -576], "mean_distance_from_C_to_its_1_nearest_N_Å": [1.547, 1.549, 1.55, 1.552, 1.553], "mean_distance_from_N_to_its_1_nearest_C_Å": [1.547, 1.549, 1.55, 1.552, 1.553]}, "(+3/+1)_above_the_valence_band_eV": [2.415, 2.419, 2.425, 2.393, 2.348], "(+1/-1)_between_different_centres_above_the_valence_band_eV": [2.912, 2.8, 2.698, 2.563, 2.42]}, "uniaxial_stress_along_[1 0 0]": {"strain_%": [-1.0, 0.0, 1.0], "stress_GPa": [-1.6, 0.0, 1.59], "volume_change_per_unit_strain": 0.39, "band_gap_eV": [4.221, 4.19, 4.157], "charge_+3": {"change_in_formation_energy_meV": [-71, 0, 74], "the_same_at_the_conduction_band_meV": [22, 0, -25], "mean_distance_from_C_to_its_1_nearest_N_Å": [1.281, 1.281, 1.282], "mean_distance_from_N_to_its_1_nearest_C_Å": [1.281, 1.281, 1.282]}, "charge_+1": {"change_in_formation_energy_meV": [-48, 0, 55], "the_same_at_the_conduction_band_meV": [-17, 0, 21], "mean_distance_from_C_to_its_1_nearest_N_Å": [1.295, 1.295, 1.294], "mean_distance_from_N_to_its_1_nearest_C_Å": [1.295, 1.295, 1.294]}, "charge_-1": {"change_in_formation_energy_meV": [81, 0, -74], "mean_distance_from_C_to_its_1_nearest_N_Å": [1.55, 1.55, 1.55], "mean_distance_from_N_to_its_1_nearest_C_Å": [1.55, 1.55, 1.55]}, "(+3/+1)_above_the_valence_band_eV": [2.436, 2.425, 2.415], "(+1/-1)_between_different_centres_above_the_valence_band_eV": [2.763, 2.698, 2.633]}}, "run_times": ["HSE06 relaxation and search for lower states of the perfect supercell, in the DFT code (170 atoms): 29 s on one H200.", "HSE06 relaxation and search for lower states, in the DFT code, 3 runs (170 atoms): 28 to 37 s each on one H200.", "HSE06 relaxations and searches for lower states under strain of the perfect supercell, in the DFT code, 2 runs (170 atoms): 53 to 57 s each on one H200.", "HSE06 relaxations and searches for lower states under strain of the perfect supercell, in the DFT code (170 atoms): 91 s on one H100.", "HSE06 relaxations and searches for lower states under strain, in the DFT code, 3 runs (170 atoms): 178 to 193 s each on one H200.", "DD-r²SCAN relaxation and search for lower states of the perfect supercell, in the DFT code (170 atoms): 42 s on one H200.", "DD-r²SCAN relaxation and search for lower states, in the DFT code, 3 runs (170 atoms): 38 to 42 s each on one H200.", "r²SCAN relaxation and search for lower states of the perfect supercell, in the DFT code (170 atoms): 139 s on 8 vCPUs (AMD EPYC).", "r²SCAN relaxation and search for lower states, in the DFT code, 3 runs (170 atoms): 139 to 159 s each on 8 vCPUs (AMD EPYC)."]}